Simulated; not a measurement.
{"material": "I4₁/amd In₂S₃(001) on Fm-3m MgS(100)", "family": "junctions of semiconductors and insulators", "design": {"substrate": "MgS", "film": "In2S3", "fit": 1}, "method": "One abrupt interface between two stoichiometric slabs in vacuum, at 0 K, with the film strained to the substrate. Indices are on the axes of each space group's standard setting. Each crystal was relaxed beforehand in r²SCAN+rVV10 in VASP. The learned potential PET-MAD ranked its faces and endings, and with D3 chose the arrangement, and but for magnetic metals and some other magnets set the film's thinning and inner displacements and each slab's far face, which DFT holds as they are. r²SCAN+rVV10 in our DFT code (PAW, 480 eV, dipole correction) relaxed up to 6 Å on each side of the interface, and the same atoms of each slab alone, for up to three pairs of endings. The values are those of the pair with the highest work of separation less the cost of its two cuts, which is the potential's less what the bare slabs gain in DFT. Band edges are those of the unstrained bulk crystals in HSE06, plus any spin–orbit shift from r²SCAN in VASP, lined up by the atoms' potentials in each slab's middle, and followed to the interface along any field there.", "check_against_measurements": {"summary": "The valence offsets were compared with published measurements on 103 pairs, whatever face was measured, and the conduction offsets on 40, many of them derived from measured gaps. They were 0.91 and 0.93 eV off (root mean square). Half of the valence offsets were within 0.38 eV, but 19 missed by over 1 eV, and the worst by 3.9 eV. Sorted afterwards, those with a face that is said to be made neutral by a partly filled plane, or with a warning of a field, did no better than predicting no change, and those with a gap of over 6 eV were about 1.2 eV off. The work and the dipole are unchecked. About a fifth of the library was added after this comparison: most of its magnets, ordered alloys and semimetals, every crystal of over 24 atoms, and those with Pr, Nd or a noble gas.", "properties": {"valence offset": {"bar": "missed, with a mean error in a change of 0.92 eV, against a bar of 0.35 and 1.76 for predicting no change", "least_change_taken_as_resolved": "0.95 eV"}, "conduction offset": {"bar": "missed, with a mean error in a change of 0.70 eV, against a bar of 0.35 and 1.42 for predicting no change", "least_change_taken_as_resolved": "0.95 eV"}}}, "known_limit": "Our DFT code often warns that a k-mesh, which is shifted off Γ, lacks the crystal's symmetry. For 107 bulk crystals with that warning, the HSE06 gaps were within 0.1 eV of VASP's. Its effect on the slabs is untested.", "warnings": ["Only those faces of In₂S₃ that have small cells were tried, so it may have one of lower energy.", "Nothing tests how far the two crystals would react in time, or whether this interface could be grown. Other faces, endings or oxygen contents can give very different values."], "substrate": {"formula": "MgS", "space_group": "Fm-3m", "lattice_lengths_A": [5.18, 5.18, 5.18], "face": "(100)", "cells_in_the_ending": 1, "outer_planes_before_relaxing": "MgS, MgS at 2.6 Å", "on_the_relaxed_bare_face": "each element's outermost atom lies at a depth of 0.0 Å for S and 0.2 Å for Mg", "hse06_gap_eV": 3.83, "r2scan_rvv10_gap_without_spin_orbit_coupling_eV": 3.46, "spin_orbit_coupling_included": false, "bare_ionisation_energy_eV": 5.99, "bare_electron_affinity_eV": 2.15}, "film": {"formula": "In2S3", "space_group": "I4_1/amd", "lattice_lengths_A": [7.643, 7.643, 32.488], "face": "(001)", "cells_in_the_ending": 1, "outer_planes_before_relaxing": "In₂S₄, In at 1.3 Å, In₂S₄ at 2.8 Å", "on_the_relaxed_bare_face": "each element's outermost atom lies at a depth of 0.0 Å for S and 0.6 Å for In", "note": "The lattice lengths are the unstrained crystal's, and the bare levels the strained film's.", "hse06_gap_eV": 1.93, "r2scan_rvv10_gap_without_spin_orbit_coupling_eV": 1.45, "spin_orbit_coupling_included": true, "bare_ionisation_energy_eV": 6.75, "bare_electron_affinity_eV": 4.82}, "fit": "1 cell of In₂S₃(001) on 4 of MgS(100), with [100] along [011], in 53.7 Å² and 116 atoms; the film is strained by −4.2% and −4.2% in the plane and +5.2% along its normal", "values": {"valence_offset_eV": -0.19, "conduction_offset_eV": -2.09, "work_of_separation_J_per_m2": 0.86, "shortest_distance_across_A": 2.58, "interface_dipole_eV": 0.57, "alignment": "staggered (type II), with the lower conduction edge in In₂S₃ and the higher valence edge in MgS"}, "standard_errors": {}, "definitions": {"valence_offset_eV": "The film's valence edge less the substrate's.", "conduction_offset_eV": "The film's conduction edge less the substrate's.", "work_of_separation_J_per_m2": "The energy to part the interface into two relaxed slabs, with the film still strained.", "shortest_distance_across_A": "The shortest distance between an atom of the substrate and one of the film.", "interface_dipole_eV": "How far joining raises the film's levels against the substrate's, from where a common vacuum level puts them."}, "search": ["the learned potential PET-MAD, with D3's dispersion, relaxed 32 placings, and has a work of separation of 0.90 J/m² for this one", "MgS ends, before relaxing and in one cell of its face, in MgS, MgS at 2.6 Å", "In₂S₃ ends, before relaxing and in one cell of its face, in In₂S₄, In at 1.3 Å, In₂S₄ at 2.8 Å"], "other_endings": [], "bonding": "shortest distance across 2.58 Å (S–Mg, the film's atom first); contacts within 1.17 times their covalent radii and 0.7 Å of both atoms' shortest: S–Mg 3.7 per nm² at 2.58 Å, In–S 3.7 per nm² at 2.63 Å", "structure": {"cell_A": [[7.326, 0.0, 0.0], [0.0, 7.326, 0.0], [0.0, 0.0, 56.0]], "symbols": "Mg S Mg S Mg S Mg S Mg S Mg S Mg S Mg S Mg S Mg S Mg S Mg S Mg S Mg S Mg S Mg S Mg S Mg S Mg S Mg S Mg S Mg S Mg S Mg S Mg S Mg S Mg S Mg S S S In In S S In S S In In S S In S S In In S S S S In In S S In S S In In S S In S S In In S S S S In In S S In S S In In S S In S S In In S S", "substrate_atoms": 56, "positions_from_the_learned_potential_A": [[3.66, 3.66, 7.47], [1.83, 1.83, 7.29], [1.83, 1.83, 9.9], [7.33, 3.66, 9.98], [0.0, 0.0, 12.55], [1.83, 1.83, 12.55], [1.83, 1.83, 15.14], [3.66, 0.0, 15.14], [0.0, 0.0, 17.73], [1.83, 1.83, 17.73], [1.84, 1.83, 20.34], [0.0, 7.31, 20.31], [0.0, 0.1, 22.86], [1.85, 1.84, 22.86], [3.66, 7.32, 7.47], [1.83, 5.49, 7.29], [1.83, 5.49, 9.9], [7.33, 7.32, 9.98], [0.0, 3.66, 12.55], [1.83, 5.49, 12.55], [1.83, 5.49, 15.14], [3.66, 3.66, 15.14], [0.0, 3.66, 17.73], [1.83, 5.49, 17.73], [1.84, 5.5, 20.3], [0.0, 3.69, 20.31], [0.0, 3.57, 22.86], [1.87, 5.5, 22.94], [7.32, 3.66, 7.47], [5.49, 1.83, 7.29], [5.49, 1.83, 9.9], [3.66, 3.66, 9.98], [3.66, 0.0, 12.55], [5.49, 1.83, 12.55], [5.49, 1.83, 15.14], [7.33, 0.0, 15.14], [3.66, 0.0, 17.73], [5.49, 1.83, 17.73], [5.48, 1.83, 20.34], [3.66, 7.31, 20.31], [3.66, 0.1, 22.92], [5.49, 1.84, 22.86], [7.32, 7.32, 7.47], [5.49, 5.49, 7.29], [5.49, 5.49, 9.9], [3.66, 7.32, 9.98], [3.66, 3.66, 12.55], [5.49, 5.49, 12.55], [5.49, 5.49, 15.14], [7.33, 3.66, 15.14], [3.66, 3.66, 17.73], [5.49, 5.49, 17.73], [5.48, 5.5, 20.3], [3.66, 3.68, 20.31], [3.67, 3.58, 22.92], [5.47, 5.5, 22.94], [3.67, 7.19, 48.7], [3.67, 3.81, 48.71], [5.5, 5.5, 48.06], [1.83, 5.5, 48.06], [0.0, 3.71, 48.09], [0.0, 7.28, 48.09], [3.67, 1.84, 47.22], [5.53, 5.49, 45.5], [1.8, 5.49, 45.5], [0.01, 3.59, 45.5], [0.01, 0.07, 45.5], [1.9, 1.83, 45.42], [5.44, 1.83, 45.42], [3.67, 5.5, 43.95], [0.01, 3.69, 42.89], [0.0, 7.31, 42.89], [1.7, 1.84, 42.69], [5.64, 1.83, 42.69], [3.67, 0.12, 42.45], [3.67, 3.55, 42.45], [1.95, 1.84, 40.0], [5.39, 1.84, 39.99], [3.66, 7.19, 39.76], [3.67, 3.8, 39.76], [5.52, 5.5, 39.56], [1.82, 5.5, 39.56], [0.01, 1.84, 38.5], [3.66, 0.01, 37.05], [3.67, 3.66, 37.05], [5.5, 5.5, 36.95], [1.84, 5.5, 36.95], [0.01, 3.66, 36.85], [0.0, 0.02, 36.85], [3.67, 1.84, 35.4], [5.49, 5.5, 34.34], [1.86, 5.5, 34.34], [0.01, 3.8, 34.14], [0.01, 7.2, 34.14], [1.73, 1.84, 33.91], [5.62, 1.84, 33.91], [0.0, 3.55, 31.45], [0.01, 0.12, 31.45], [1.97, 1.84, 31.21], [5.36, 1.84, 31.21], [3.67, 7.31, 31.01], [3.67, 3.69, 31.01], [0.01, 5.5, 29.95], [1.83, 1.83, 28.51], [5.5, 1.83, 28.51], [3.67, 0.01, 28.42], [3.67, 3.66, 28.42], [5.49, 5.49, 28.3], [1.85, 5.5, 28.3], [0.01, 1.84, 26.86], [3.67, 0.01, 25.75], [3.67, 3.66, 25.75], [5.42, 5.5, 25.6], [1.92, 5.5, 25.6], [0.0, 3.79, 25.42], [0.0, 7.22, 25.42]], "relaxed_positions_A": [[3.66, 3.66, 7.47], [1.83, 1.83, 7.29], [1.83, 1.83, 9.9], [7.33, 3.66, 9.98], [0.0, 0.0, 12.55], [1.83, 1.83, 12.55], [1.83, 1.83, 15.14], [3.66, 0.0, 15.14], [0.0, 0.0, 17.73], [1.83, 1.83, 17.73], [1.84, 1.83, 20.34], [0.0, 7.3, 20.32], [0.0, 0.1, 22.88], [1.84, 1.83, 22.88], [3.66, 7.32, 7.47], [1.83, 5.49, 7.29], [1.83, 5.49, 9.9], [7.33, 7.32, 9.98], [0.0, 3.66, 12.55], [1.83, 5.49, 12.55], [1.83, 5.49, 15.14], [3.66, 3.66, 15.14], [0.0, 3.66, 17.73], [1.83, 5.49, 17.73], [1.84, 5.5, 20.29], [0.0, 3.69, 20.32], [0.0, 3.57, 22.88], [1.87, 5.5, 22.97], [7.32, 3.66, 7.47], [5.49, 1.83, 7.29], [5.49, 1.83, 9.9], [3.66, 3.66, 9.98], [3.66, 0.0, 12.55], [5.49, 1.83, 12.55], [5.49, 1.83, 15.14], [7.33, 0.0, 15.14], [3.66, 0.0, 17.73], [5.49, 1.83, 17.73], [5.49, 1.83, 20.34], [3.66, 7.31, 20.31], [3.66, 0.09, 22.91], [5.48, 1.83, 22.88], [7.32, 7.32, 7.47], [5.49, 5.49, 7.29], [5.49, 5.49, 9.9], [3.66, 7.32, 9.98], [3.66, 3.66, 12.55], [5.49, 5.49, 12.55], [5.49, 5.49, 15.14], [7.33, 3.66, 15.14], [3.66, 3.66, 17.73], [5.49, 5.49, 17.73], [5.49, 5.5, 20.29], [3.66, 3.68, 20.31], [3.66, 3.57, 22.91], [5.46, 5.5, 22.97], [3.67, 7.19, 48.74], [3.67, 3.81, 48.75], [5.5, 5.5, 48.1], [1.83, 5.49, 48.1], [0.0, 3.71, 48.13], [0.0, 7.28, 48.13], [3.67, 1.83, 47.26], [5.53, 5.49, 45.54], [1.8, 5.49, 45.54], [0.0, 3.58, 45.54], [0.0, 0.07, 45.54], [1.9, 1.83, 45.46], [5.43, 1.83, 45.46], [3.67, 5.5, 43.99], [0.01, 3.68, 42.93], [0.0, 7.31, 42.93], [1.7, 1.84, 42.73], [5.63, 1.83, 42.73], [3.67, 0.12, 42.49], [3.67, 3.55, 42.49], [1.95, 1.83, 40.04], [5.38, 1.83, 40.03], [3.66, 7.19, 39.8], [3.67, 3.8, 39.8], [5.52, 5.5, 39.6], [1.82, 5.5, 39.6], [0.01, 1.84, 38.54], [3.66, 0.01, 37.09], [3.67, 3.66, 37.09], [5.5, 5.5, 36.99], [1.84, 5.5, 36.99], [0.01, 3.66, 36.89], [-0.0, 0.01, 36.89], [3.67, 1.84, 35.44], [5.48, 5.5, 34.38], [1.86, 5.5, 34.38], [0.01, 3.8, 34.18], [0.0, 7.19, 34.18], [1.73, 1.83, 33.95], [5.62, 1.83, 33.95], [0.0, 3.55, 31.49], [0.0, 0.12, 31.49], [1.97, 1.83, 31.25], [5.36, 1.84, 31.25], [3.66, 7.31, 31.05], [3.67, 3.69, 31.05], [0.0, 5.5, 29.98], [1.83, 1.84, 28.55], [5.5, 1.83, 28.55], [3.67, 0.01, 28.45], [3.67, 3.66, 28.45], [5.49, 5.5, 28.33], [1.84, 5.5, 28.33], [0.0, 1.84, 26.88], [3.66, 0.01, 25.79], [3.67, 3.66, 25.79], [5.41, 5.5, 25.61], [1.92, 5.5, 25.61], [0.0, 3.79, 25.45], [0.0, 7.21, 25.45]], "largest_force_eV_per_A": 0.06}, "run_times": ["structure search with the learned potential PET-MAD and D3 (116 atoms): 166 s on 16 vCPUs (AMD EPYC).", "r²SCAN+rVV10 potentials and edges of a bulk crystal in our DFT code, 2 runs (2 to 40 atoms): 3 to 16 s each on 16 vCPUs (AMD EPYC).", "HSE06 band edges of a bulk crystal in our DFT code (2 atoms): 4 s on 16 vCPUs (AMD EPYC).", "HSE06 band edges of a bulk crystal in our DFT code (40 atoms): 16 s on 60 vCPUs (AMD EPYC).", "r²SCAN+rVV10 relaxation of a slab in our DFT code, 3 runs (56 to 116 atoms): 26 to 104 s each on 16 vCPUs (Intel Xeon).", "r²SCAN+rVV10 single point of a slab in our DFT code, 3 runs (56 to 116 atoms): 32 to 137 s each on 16 vCPUs (Intel Xeon)."]}